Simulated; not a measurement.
{"material": "amorphous Ge₁₆Se₈₄", "family": "chalcogenide glasses", "design": {"Ge": 16, "As": 0, "Sb": 0, "Si": 0, "Ga": 0, "chalcogens": {"Se": 100}}, "nominal_atomic_percent": {"Ge": 16, "Se": 84.0}, "method": "One small cell of this glass, which a learned potential quenched from the melt. r²SCAN-D3 in the DFT code relaxed the atoms without spin, in a cell whose volume the potential had set, and HSE06 was run on the result. A gap lies between a cell's highest filled and lowest empty levels at Γ. The gap without tail states leaves about four orbitals per hundred atoms out of each band. The formation energy is from the elements' crystals, with no correction. The quench is many orders of magnitude faster than any real melt's, and the glass has no hydrogen or pores, so a deposited film may be denser or lighter. This composition may crystallise or unmix when it is really melted. In tests r²SCAN-D3 lowered the potential's resting cells by 20 to 75 meV/atom, so the potential's structures are approximate.", "check_against_measurements": "None of these values has been checked against measurements.", "atoms_in_the_cell": {"Ge": 13, "Se": 68}, "shows_crystalline_order": false, "formation_energy_ev_per_atom": -0.04, "r2scan_gap_ev": 0.168, "r2scan_gap_without_tail_states_ev": 1.698, "hse06_gap_ev": 0.265, "hse06_gap_without_tail_states_ev": 2.307, "relaxation": {"converged": true, "steps": 25, "energy_change_ev": -2.873, "largest_force_left_ev_per_angstrom": 0.055}, "structure_from_the_learned_potential": {"cubic_cell_side_angstrom": 13.765, "positions_angstrom": {"Ge": [[4.31, 12.432, 1.376], [8.222, 2.781, 6.487], [1.811, 4.217, 6.621], [13.142, 4.155, 8.244], [13.034, 2.236, 12.722], [2.868, 10.179, 3.277], [5.004, 3.208, 0.26], [5.997, 8.272, 2.756], [6.079, 8.685, 9.415], [10.64, 9.868, 5.156], [8.608, 8.366, 6.92], [11.758, 10.428, 12.155], [0.36, 12.88, 11.033]], "Se": [[8.986, 0.589, 6.989], [13.504, 5.282, 6.172], [1.882, 10.758, 6.756], [2.529, 12.305, 4.377], [6.275, 11.977, 2.684], [6.351, 1.242, 0.265], [12.471, 12.671, 9.333], [2.698, 2.84, 0.737], [12.905, 0.975, 0.985], [3.672, 5.447, 5.855], [3.171, 10.402, 0.953], [6.341, 3.388, 7.817], [2.028, 4.527, 12.932], [12.266, 8.133, 12.658], [1.007, 8.783, 5.967], [8.443, 8.477, 9.282], [3.666, 7.756, 11.895], [9.778, 10.903, 13.431], [9.346, 6.938, 0.852], [11.789, 5.435, 9.706], [10.392, 4.718, 3.545], [13.46, 11.832, 13.033], [2.833, 0.108, 2.537], [6.937, 2.133, 9.705], [12.259, 1.987, 7.743], [1.784, 2.007, 5.685], [5.396, 9.359, 11.619], [1.631, 4.072, 8.982], [6.822, 13.442, 6.655], [7.853, 7.063, 3.736], [10.956, 2.282, 11.564], [1.781, 9.983, 9.501], [5.011, 4.288, 11.904], [10.86, 9.621, 2.796], [8.168, 11.19, 11.756], [8.431, 10.45, 5.755], [10.869, 7.822, 6.323], [10.101, 7.239, 12.391], [13.307, 2.719, 2.531], [11.747, 11.728, 2.25], [0.815, 9.015, 3.619], [6.034, 0.972, 4.404], [0.534, 0.848, 7.348], [7.245, 3.838, 11.297], [5.93, 4.715, 1.882], [9.968, 0.48, 12.704], [9.908, 4.456, 6.669], [1.63, 8.86, 11.676], [5.195, 6.53, 8.923], [0.972, 1.392, 11.306], [11.349, 2.577, 3.816], [7.025, 6.852, 5.951], [10.038, 4.714, 1.2], [4.954, 6.763, 1.192], [11.577, 13.051, 4.218], [12.15, 11.536, 5.913], [13.468, 4.556, 13.174], [3.479, 7.174, 7.476], [4.549, 8.993, 4.483], [5.358, 10.333, 7.862], [8.61, 13.386, 10.975], [7.454, 2.769, 4.212], [11.493, 10.569, 9.797], [6.699, 12.054, 8.749], [2.48, 12.092, 10.228], [4.85, 13.468, 13.073], [6.986, 10.048, 1.497], [9.686, 4.645, 9.028]]}}, "structure_relaxed_by_dft": {"cubic_cell_side_angstrom": 13.765, "positions_angstrom": {"Ge": [[4.89, 12.686, 1.522], [8.064, 2.436, 6.856], [1.99, 4.427, 6.338], [13.41, 3.825, 8.051], [12.717, 2.054, 12.504], [3.28, 10.311, 3.263], [4.816, 3.663, 0.604], [6.339, 8.474, 3.058], [5.977, 8.51, 9.558], [10.719, 9.932, 5.421], [8.661, 8.386, 7.14], [11.798, 10.295, 12.091], [0.165, 12.898, 10.626]], "Se": [[8.321, 0.069, 7.026], [13.507, 5.274, 6.17], [1.98, 10.571, 6.396], [2.66, 12.375, 4.313], [6.796, 12.194, 2.932], [6.412, 1.931, 0.947], [11.938, 12.633, 9.358], [2.64, 2.728, 0.461], [12.784, 0.691, 0.729], [3.569, 6.041, 5.603], [3.894, 10.57, 0.997], [6.417, 3.322, 8.293], [1.844, 4.185, 12.491], [12.481, 8.075, 12.691], [0.778, 8.913, 5.37], [8.35, 8.332, 9.48], [3.536, 7.693, 12.037], [9.919, 10.915, 13.428], [8.967, 6.868, 0.224], [11.954, 4.562, 9.804], [10.339, 4.766, 3.024], [13.577, 11.775, 12.688], [3.067, 0.109, 2.403], [7.098, 2.452, 10.376], [12.851, 1.649, 7.114], [2.147, 2.398, 5.075], [5.599, 8.818, 11.884], [1.934, 3.927, 8.675], [6.008, 13.641, 6.705], [7.977, 7.005, 4.008], [10.552, 2.275, 11.445], [1.716, 9.874, 9.741], [5.123, 4.844, 12.302], [11.115, 9.147, 3.176], [8.15, 11.137, 11.908], [8.439, 10.423, 5.952], [10.988, 8.003, 6.784], [10.452, 7.034, 12.143], [13.019, 2.232, 2.458], [12.119, 11.101, 2.312], [1.325, 8.957, 3.069], [5.794, 0.812, 4.56], [1.284, 0.963, 6.731], [7.335, 4.385, 11.673], [5.158, 5.052, 2.521], [9.154, 0.784, 12.62], [10.12, 3.66, 6.658], [1.963, 9.395, 12.055], [4.965, 6.478, 8.885], [0.673, 1.402, 10.965], [10.825, 2.528, 3.278], [7.209, 6.74, 6.203], [9.04, 4.688, 0.994], [5.186, 7.159, 1.42], [10.98, 12.654, 3.641], [11.938, 11.979, 5.679], [13.361, 4.313, 13.07], [3.288, 7.392, 7.489], [4.88, 9.306, 4.713], [5.354, 10.406, 8.183], [8.618, 13.139, 10.78], [7.008, 2.861, 4.752], [11.509, 10.361, 9.736], [5.77, 12.028, 9.738], [2.257, 12.143, 9.692], [5.635, 0.151, 13.373], [7.454, 10.198, 1.833], [10.047, 5.119, 8.487]]}}, "run_times": ["a learned potential's quench at 0.5 K/ps in LAMMPS, 4 melts to a run, 4 runs (400 atoms): 5,649 to 5,684 s each on 4 vCPUs (AMD EPYC).", "a learned potential's quench of 6 small cells in LAMMPS (81 atoms): 181 s on 4 vCPUs (AMD EPYC).", "r²SCAN-D3 relaxation, 6 runs (81 atoms): 292 to 906 s each on 16 vCPUs (AMD EPYC, Intel Xeon).", "r²SCAN-D3 single point, 6 runs (81 atoms): 13 to 22 s each on 16 vCPUs (AMD EPYC, Intel Xeon).", "HSE06 single point, 6 runs (81 atoms): 37 to 71 s each on 16 vCPUs (AMD EPYC, Intel Xeon)."]}